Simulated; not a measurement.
{"formula": "La10Sb3Se7", "space_group": "C2/m", "property": "orbital make-up of the electronic states", "method": {"name": "r²SCAN+rVV10, with Löwdin's projections of the states", "program": "our DFT code", "known_error": "In our tests on 61 crystals, our DFT code and VASP agreed within 0.05 eV on a centre and 1 point on a share nine times in ten, but another choice of orbitals often changes a share by 10 to 60% of itself, and typically moves a centre by 0.1 eV, or by 0.3 for an early metal's d and 0.7 for a metal's p."}, "notes": ["Our DFT code projects the states on free atoms' orbitals, made orthogonal by Löwdin's method, and our own script averages over energy, so counts and shares are approximate.", "A shell's centre is the mean energy of the middle 80% of its filled states, over all its element's atoms, and its marks are the means around their 10% and 90% points. Its count includes its share of the bonds, so a formally empty shell has one too.", "Energies are from the Fermi level, and states are counted down to −12 eV, or −17 for La 5d, Sb 5s, Sb 5p and Se 4p. A shell may have gaps between its marks, so its centre is a mean and needn't be a level. Weight in a distant band can pull a mark far out, and the centre too.", "Densities of states are of both spins, and are converged to about 5%, except beside narrow peaks and in dips. Those at the Fermi level are averaged over about 0.1 eV, so beside a steep edge they take in its tail.", "The rest of the states lies in shells that aren't named, such as most elements' outer s, or in no orbital, as between the atoms. Most metals' empty p shells aren't projected on, so their neighbours' counts and shares take in part of that weight.", "The d shell of La is wide enough to take in part of the neighbours' states, so its weight in the filled states and at the Fermi level can be too high.", "The f shell of La is empty in the free atom, so its count is mixed in from other states, and its weight in the filled states and at the Fermi level depends much on the projection.", "These states are calculated without spin–orbit coupling, which would split Sb 5p and Se 4p."], "values": {"filled_shells": {"La 5d": {"electrons_per_atom": 2.1, "centre_eV": null, "lower_mark_eV": null, "upper_mark_eV": -0.3}, "La 4f": {"electrons_per_atom": 0.2, "centre_eV": -2.19, "lower_mark_eV": -4.5, "upper_mark_eV": -0.1}, "Sb 5s": {"electrons_per_atom": 1.4, "centre_eV": -9.41, "lower_mark_eV": -9.7, "upper_mark_eV": -8.9}, "Sb 5p": {"electrons_per_atom": 3.6, "centre_eV": -2.58, "lower_mark_eV": -3.5, "upper_mark_eV": -1.9}, "Se 4p": {"electrons_per_atom": 4.5, "centre_eV": -4.34, "lower_mark_eV": -5.0, "upper_mark_eV": -3.6}}, "states_at_the_fermi_level_per_eV_per_atom": 0.5, "mean_states_per_eV_per_atom_in_ranges_from_the_fermi_level": {"−1.5 to 0 eV": 0.23, "−0.3 to 0 eV": 0.43, "0 to 0.3 eV": 0.61, "0 to 1.5 eV": 1.41}, "shares_at_the_fermi_level_percent": {"La 5d": 72, "La 4f": 16, "Se 4p": 4, "Sb 5p": 3, "the rest": 5}, "states_at_the_fermi_level_per_eV_per_atom_of_its_element": {"La 5d": 0.72, "La 4f": 0.16, "Sb 5s": 0.003, "Sb 5p": 0.11, "Se 4p": 0.054}}, "structure": {"cell": {"a": 7.627, "b": 22.019, "c": 7.607, "beta": 109.34}, "sites": [["La", "4i", 0.2542, 0, 0.7434], ["La", "8j", 0.2483, 0.3997, 0.7481], ["La", "8j", 0.2486, 0.303, 0.2386], ["Sb", "2a", 0, 0, 0], ["Sb", "4h", 0, 0.2973, 0.5], ["Se", "2d", 0, 0.5, 0.5], ["Se", "4g", 0, 0.2003, 0], ["Se", "4g", 0, 0.4029, 0], ["Se", "4h", 0, 0.0994, 0.5]], "relaxed_in": "r²SCAN+rVV10", "starting_structure": "a guess, made by putting other elements into another crystal's structure, and relaxing or resizing it with learned potentials"}, "ground_state": {"method": "r²SCAN+rVV10", "program": "our DFT code", "energy_above_hull_meV_per_atom": 9, "magnetic_order": "none"}, "notes_on_the_results": {"notes": ["Part of La 5d lies far down, among the s bands, which pull its lower mark down to −8.5 eV, and can pull its centre too, which comes out at −3.12 eV, so neither is given as a value.", "Within 1.5 eV of the Fermi level the density of states, per eV and atom and averaged over about 0.1 eV, is highest (7.00) at the upper end of that range. Within 1.5 eV of the Fermi level it is lowest (0.008) at the lower end of that range."]}, "run_times": {"this_property": ["Our DFT code, r²SCAN+rVV10 single point with density of states (20 atoms, 5×5×5 k-mesh, 900-point k-mesh for the density of states): 4.5 min on 16 vCPUs (AMD EPYC)."]}}